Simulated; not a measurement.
{"property": "nucleation of a metal on a surface: a small cluster, flat against heaped", "metal": "Ag", "atoms": 5, "substrate": "W(110), with half a layer of O in threefold hollows (2×1)", "series": ["Ag clusters on W(110), with half a layer of O in threefold hollows (2×1), by the number of atoms", "Clusters of 5 atoms on W(110), with half a layer of O in threefold hollows (2×1), by the metal", "Clusters of 5 Ag atoms, by the substrate"], "slab": "The slab was cut from the bulk crystal, with 4 atomic layers. The lowest 2 are held at the bulk's places. Its cell has 72 atoms.", "method": "Plane-wave PAW DFT, with a dipole correction, a 3×3 k-mesh and 0.15 eV of Gaussian smearing, from which the energies are extrapolated to none. r²SCAN+rVV10 (cutoff 570 eV) chose the structures. RPBE (510 eV) and PBEsol (510 eV) relaxed those again wherever they give a value, with no wider search. All are on r²SCAN+rVV10's lattice. In the DFT code each final energy had a search for lower electronic states with collinear spins, which doesn't try every magnetic order. There is no spin–orbit, zero-point or thermal term, and no vibrations were calculated. The free atom is in each method's lowest state, which needn't be the real atom's.", "search": "The learned potentials PET-MAD-S v1.6.0 and PET-OMat-S v1.0.0 (with D3) and a third one relaxed 470 random, grown and altered starts, and any that split or came within 4.3 Å of its periodic image was dropped. r²SCAN+rVV10 at 450 eV on a 2×2 k-mesh shifted off Γ began to relax 23 of their low structures, and went on with 8, of which 4 had the full settings. A potential also chose some of the relaxations' steps, but every structure here ends on DFT's own forces (at most 0.06 eV/Å, or 0.08 in the other relaxed methods).", "definitions": "A cluster is heaped if an atom sits on top of others, or stands over 1.2 Å above one and clearly further from the slab, so an upright one counts. Any other is called flat, and can be tilted, puckered or even three-dimensional. Either may be a saddle. One under which a bond of the slab has parted counts apart, as reacted. Reactions, alloying and defects weren't searched for. But for their difference, the energies are of the lower of flat and heaped, and a positive binding is a gain.", "known_errors": "This method missed our own marks against measurements. In r²SCAN+rVV10, dimers' binding on metals had a median error of 47% (0.09 eV; always guessing the measured median gives 34%), too strong in 6 of 14, with the right sign in 10 of 11 changes over 0.1 eV. Lone atoms' binding, nearly all on metals, had a median error of 26% (0.53 eV; always guessing the measured median gives 15%), too strong in 21 of 26, with the right sign in 48 of 62 changes over 0.1 eV. Whether the flat cluster of six is the lower gave the observed wetting in 50 of 59 pairs, and wrongly said 'wets' in 9 and 'does not wet' in 0, while guessing that metals alone are wetted gets 50. No nitride, silica or passivated face was among these. A search of twice the effort from another seed, on 25 random pairs of this sort, ended over 0.1 eV lower for 8 of 129 structures and as much higher for 1 (by at most 1.2 eV, or 11% of that one's binding against free atoms). It found 6 forms that the first hadn't, and missed 3. With a denser mesh (and a metal one layer thicker) or a wider sheet, the binding per atom of 12 clusters of four against free atoms moved by at most 0.09 eV (2%). Heaped less flat moved by at most 0.11 eV (10% of its mean size), but for one case whose new search missed the lowest heap, by 2.0 eV.", "doubts": ["Some of these results are doubtful; see the notes after them."], "note": "Its flat form's atoms differ in height by 1.2 Å, so that form isn't a level layer.", "energies_eV": {"heaped less flat, for the whole cluster (positive if flat is lower)": {"r²SCAN+rVV10": -0.04, "PBEsol": -0.25}, "binding per atom, against lone adatoms": {"r²SCAN+rVV10": 0.0, "RPBE": 0.04, "PBEsol": 0.01}, "binding of the last atom, against a lone adatom": {"r²SCAN+rVV10": -0.07, "RPBE": 0.06, "PBEsol": -0.05}, "energy per atom over the bulk metal": {"r²SCAN+rVV10": 0.66, "RPBE": 0.36, "PBEsol": 0.62}, "binding per atom, against free atoms": {"r²SCAN+rVV10": 2.51, "RPBE": 1.66, "PBEsol": 2.47}, "binding against two clusters, of 3 and 2 atoms": {"r²SCAN+rVV10": -0.73, "RPBE": -0.19, "PBEsol": -0.67}}, "agreement_on_the_sign": {"heaped less flat, for the whole cluster (positive if flat is lower)": "too close to tell, as a value is within 0.05 eV of zero", "binding per atom, against lone adatoms": "too close to tell, as a value is within 0.04 eV of zero"}, "changes_of_form": ["In RPBE the flat cluster fell apart."], "structures_in_r²SCAN+rVV10": {"surface_cell_ang": [[10.95, 0.0], [-3.65, 10.32]], "flat": {"shape": "three-dimensional", "raised_atoms": 0, "distances_between_neighbours_ang": [2.75, 2.76, 2.82, 2.84, 2.94], "each_atom's_nearest_in_the_slab_ang": ["W 2.84, W 2.88, O 2.95, W 3.03, O 3.08", "O 2.85, W 2.87, W 2.88, W 2.91, O 3.08", "W 2.79, W 2.85, W 2.92, O 2.96, O 3.05, O 3.18", "O 2.48", "O 2.82, W 2.85, W 2.89, W 2.91, O 3.20"], "heights_over_the_clean_slab's_highest_atom_but_H_ang": [1.21, 1.19, 1.14, 2.33, 1.15], "largest_move_of_a_slab_atom_but_H_ang": 0.09, "bader_charge_e": -0.06, "atoms'_Hirshfeld_moments_muB": [0.0, 0.0, 0.0, 0.0, 0.0], "moment_of_the_cell_muB": 0.0, "work_function_eV": 4.4, "binding_within_the_cluster_lifted_off_and_frozen_eV": 5.46, "binding_of_that_frozen_cluster_to_the_slab_eV": 7.05, "distance_to_its_periodic_image_ang": 5.7, "atoms_from_its_middle_ang": ["Ag -2.60 -0.02 -0.20", "Ag 2.63 -0.15 -0.22", "Ag -1.78 -2.64 -0.26", "Ag 0.09 0.39 0.93", "Ag 1.65 2.42 -0.25"], "nearest_slab_atoms_ang": ["O 0.06 -0.34 -1.44", "W -1.45 -1.14 -2.59", "O -0.92 2.27 -1.40", "W -2.35 1.45 -2.62", "W 0.47 1.33 -2.60", "W -0.51 -3.73 -2.58", "W 3.13 1.46 -2.54", "W 1.42 -1.27 -2.58", "W 2.23 4.04 -2.60", "W 4.05 -1.14 -2.56", "W -3.16 -3.84 -2.53", "O 0.95 -2.93 -1.39", "W -4.08 -1.25 -2.53", "O -4.60 -2.92 -1.38", "O 5.49 -0.31 -1.36", "O 4.64 2.29 -1.37", "O 3.67 4.83 -1.37"]}, "heaped": {"shape": "planar", "raised_atoms": 2, "distances_between_neighbours_ang": [2.67, 2.68, 2.71, 2.72, 2.73, 2.8, 2.81], "each_atom's_nearest_in_the_slab_ang": ["O 4.36", "W 2.81, W 2.85, W 2.91, O 2.94, O 3.14, O 3.23", "W 2.82, W 2.87, W 2.88, O 2.97, O 3.10", "O 4.32", "W 2.83, W 2.86, W 2.86, O 2.98, O 3.05"], "heights_over_the_clean_slab's_highest_atom_but_H_ang": [3.45, 1.14, 1.16, 3.46, 1.17], "largest_move_of_a_slab_atom_but_H_ang": 0.09, "bader_charge_e": -0.16, "atoms'_Hirshfeld_moments_muB": [0.0, 0.0, 0.0, 0.0, 0.0], "moment_of_the_cell_muB": 0.0, "work_function_eV": 4.2, "binding_within_the_cluster_lifted_off_and_frozen_eV": 6.87, "binding_of_that_frozen_cluster_to_the_slab_eV": 5.68, "distance_to_its_periodic_image_ang": 5.3, "atoms_from_its_middle_ang": ["Ag -0.48 1.28 1.37", "Ag -0.90 2.65 -0.93", "Ag 0.05 0.01 -0.92", "Ag 0.35 -1.32 1.38", "Ag 0.99 -2.63 -0.90"], "nearest_slab_atoms_ang": ["W -0.41 4.14 -3.26", "W 0.51 1.55 -3.23", "W 1.41 -1.05 -3.21", "W -2.14 1.41 -3.19", "W 2.33 -3.64 -3.22", "W -0.31 -3.76 -3.20", "W -1.24 -1.17 -3.21", "O -3.59 2.34 -2.06", "O -2.68 -0.26 -2.06", "O -1.75 -2.85 -2.06", "O 3.81 -2.80 -2.05", "O 2.93 -0.20 -2.05", "O 2.02 2.38 -2.05", "O 1.07 4.95 -2.06", "W -3.03 4.00 -3.19"]}}, "lone_adatom": {"binding_against_the_free_atom_eV": {"r²SCAN+rVV10": 2.51, "RPBE": 1.62, "PBEsol": 2.46}, "in_r²SCAN+rVV10": {"each_atom's_nearest_in_the_slab_ang": ["W 2.79, W 2.81, W 2.81, O 2.95, O 3.03"], "heights_over_the_clean_slab's_highest_atom_but_H_ang": [1.08], "largest_move_of_a_slab_atom_but_H_ang": 0.06, "bader_charge_e": 0.01, "atoms'_Hirshfeld_moments_muB": [0.0], "moment_of_the_cell_muB": 0.0, "work_function_eV": 4.59}}, "free_atom's_unpaired_electrons": {"r²SCAN+rVV10": 1.0, "RPBE": 1.0, "PBEsol": 1.0}, "bulk_metal_cohesive_energy_eV": {"r²SCAN+rVV10": 3.17, "RPBE": 2.02, "PBEsol": 3.09}, "clean_slab_in_r²SCAN+rVV10": {"work_function_eV": 5.13}, "other_runs": "Those of the lone adatom, the clean slab and the other references are in this pair's record of two atoms, and each smaller cluster's in its own.", "notes_on_the_results": {"doubts": ["With 4 and 5 Ag a learned potential gave a lower structure that came too near its periodic image, such as an endless chain, so a larger cell may hold a lower and longer shape."]}, "run_times": ["relaxations with a learned potential, and not DFT, 5 runs (77 atoms): 1 to 21 s each on one shared H100.", "search for a cluster's structures on the learned potential PET-MAD-S v1.6.0 (77 atoms): 517 s on 8 vCPUs (AMD EPYC).", "search for a cluster's structures on the learned potential PET-OMat-S v1.0.0 (77 atoms): 314 s on 8 vCPUs (AMD EPYC).", "r²SCAN+rVV10 points of a first look at a cluster, in the DFT code, 11 runs (77 atoms): 10 to 15 s each on one H100.", "r²SCAN+rVV10 points of a first look at a cluster (first steps chosen on PET-MAD-S v1.6.0, corrected to them), in the DFT code, 9 runs (77 atoms): 17 to 27 s each on one H100.", "r²SCAN+rVV10 points of a first look at a cluster (first steps chosen on PET-OMat-S v1.0.0, corrected to them), in the DFT code, 3 runs (77 atoms): 16 to 22 s each on one H100.", "r²SCAN+rVV10 points that relax a cluster, with the search for lower states (first steps chosen on PET-MAD-S v1.6.0, corrected to them), in the DFT code, 2 runs (77 atoms): 50 s each on one H100.", "r²SCAN+rVV10 points that relax a cluster, with the search for lower states, in the DFT code, 2 runs (77 atoms): 45 to 51 s each on one H100.", "RPBE points that relax a cluster, with the search for lower states (first steps chosen on PET-MAD-S v1.6.0, corrected to them), in the DFT code (77 atoms): 51 s on one H100.", "PBEsol points that relax a cluster, with the search for lower states (first steps chosen on PET-MAD-S v1.6.0, corrected to them), in the DFT code (77 atoms): 33 s on one H100.", "r²SCAN+rVV10 single points of a cluster lifted off its slab, with the search for lower states, in the DFT code, 2 runs (5 atoms): 11 s each on one H100.", "RPBE points that relax a cluster, with the search for lower states, in the DFT code (77 atoms): 30 s on one H100.", "PBEsol points that relax a cluster, with the search for lower states, in the DFT code (77 atoms): 29 s on one H100."]}